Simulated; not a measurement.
{"reaction": "MoOF4 + SiH(NH2)3 → MoH(O)F3 + SiF(NH2)3", "site": "SiH(NH2)3 stands for a hydride on nitride. The surface is silicon nitride.", "what": "Exchange. It breaks Mo–F and Si–H, and makes Mo–H and Si–F.", "about": "In area-selective deposition, unwanted growth often starts at a few sites or flaws of the surface that should stay bare. This is one first reaction at such a site, of a precursor, a fragment of one, an inhibitor, a co-reactant or a by-product. The second reactant is a small molecule that stands for one site of a surface, and its other groups only cap the bonds that would go on into the solid. It's free in the gas, so it lacks the solid's stiffness, crowding and neighbouring sites, and a cap that bends round and binds can set a value or a trend. Each molecule is taken as a monomer, though some dimerise, as many of Al's do. The entropies and rates are those of two free molecules, so they don't give a chance of sticking to a surface. The reaction was listed by rule, so the same pair may react faster in another way, and its molecules may never have been made. A complex may be held by a cap, and needn't be the lowest. Formulas show which atoms were joined at the start, and no multiple bonds.", "method": {"program": "PySCF 2.15.1, in Gaussian basis sets with density fitting. Elements beyond Kr have scalar-relativistic core potentials, and lighter ones no relativity.", "search": "The learned potential OrbMol-v2 searched each molecule's shapes, conformers and spins. It sought the path from random guesses with the bonds half made, and by drawing the free molecules together, and followed each saddle down on both sides. Isomers of one complex are taken to interconvert freely.", "structures": "The lowest few forms of each molecule and the lowest path's saddles were relaxed in ωB97X-D3(BJ), in def2-TZVP with def2-SVP on C and H. So were that path's intermediates, and the reactants' complex and the deepest one where the potential binds them by over 34 kJ/mol, in one whole spin. That functional also gave the harmonic vibrations (by finite differences), the dipoles, the Mayer bond orders and the Hirshfeld charges, whose free atoms are spherical, spin-restricted Hartree–Fock ones.", "energies": "Single points on those structures in def2-TZVPD, with no counterpoise correction. ωB97M-V is the main method, and each molecule has the spin that is lowest in it. Open shells are unrestricted, and so is a singlet saddle, pair's complex or molecule with a partly filled d shell, where ωB97X-D3(BJ) finds that lower. Those states were tested for stability only in that functional, from which the others start. The d⁰ molecules of Cr, Ru and Os were tested too, unless a doubt says otherwise, but are taken as open shells only where all four functionals prefer that by 8 kJ/mol or more, since exact exchange favours it. Other singlet molecules are restricted and untested. r²SCAN has no exact exchange, and usually puts barriers too low. Spin–orbit coupling is left out, but for the levels of free O, OH and halogen atoms, which are from separate first-order PBE0 runs in our DFT code.", "CCSD(T)": "On restricted Hartree–Fock orbitals with a frozen core, in def2-TZVPP, plus MP2's change on going to def2-QZVPP. It isn't extrapolated to a complete basis. Transition metals' outer s and p shells, and the d shells of Ga to Br and In to I, are correlated in these valence bases with no counterpoise correction, which overbinds their saddles and complexes (by up to 26 kJ/mol, or 39%, in a few tests in MP2).", "thermal_terms": "Ideal gases at 1 bar, of rigid rotors with unscaled harmonic vibrations, each in one conformer. The entropy of modes under about 100 cm⁻¹ is damped by Grimme's formula. All the methods share these terms.", "rates": "Transition-state theory from the free reactants over each saddle, with Eckart's tunnelling. That is in series with their meeting, as hard spheres 5 Å across, and with the products' parting, by detailed balance with such a meeting (or for a single product, with its falling apart at kT/h). They're forward rates, in the limit of high pressure, with any complex in a steady state. An error of 10 kJ/mol changes one eightfold at 300 °C. The shared entropies' error can be tenfold too, and isn't in the spread."}, "known_errors": ["Against measurements on small molecules, ωB97M-V missed three of our five marks. Its reaction enthalpies are off by 7 kJ/mol on average (8%) in 27 cases with no transition metal, which passed, and by 20 (24%) in 14 with one, which missed. Its 16 rates of abstraction are off threefold on average, which passed. Its 12 other rates are off twentyfold, and their changes between like cases by 106%, which missed. The worst are its only two of transition metals: Ti(NMe2)4 with NH3 is ten million times too slow, for no known reason, and Fe(CO)4 with H2, which changes spin, 20,000 times too fast. Its 20 activation energies are off by 7 kJ/mol (42%), which missed. In that order CCSD(T), which lacks that Ti case, is off by 6%, 16%, elevenfold, eightfold and 21%. Four more cases have no calculated rate. Nearly all the rates are of silanes and germanes, and none is of Mo, W, Ru, Rh or Ir, nor of an exchange between centres, a silylation, an addition to an oxo or a transfer of O.", "In 47 random cases with a rate, most of them small, a separate search from other random starts gave one over ten times higher in 1 (2%), by 300,000 times, and over ten times lower in 2.", "DFT refines only the potential's lowest saddle for a stage, unless that fails. ", "No site's model was checked against a measurement on a surface. So a small difference between two sites may be chance."], "molecules": {"MoOF4": {"spin": "singlet", "reacting_bonds": ["Mo–F 1.84 Å, order 0.90"], "charges_e": ["Mo +1.13"], "dipole_D": 0.24, "symmetry_number": 4}, "SiH(NH2)3": {"spin": "singlet", "reacting_bonds": ["Si–H 1.49 Å, order 0.95"], "charges_e": ["Si +0.42"], "dipole_D": 1.11, "symmetry_number": 1}, "MoH(O)F3": {"spin": "singlet", "reacting_bonds": ["Mo–H 1.68 Å, order 0.92"], "charges_e": ["Mo +1.02"], "dipole_D": 0.42, "symmetry_number": 1}, "SiF(NH2)3": {"spin": "singlet", "reacting_bonds": ["Si–F 1.61 Å, order 1.09"], "charges_e": ["Si +0.50"], "dipole_D": 2.21, "symmetry_number": 1}}, "reaction_enthalpy_at_298_K_kJ_mol": {"ωB97M-V": -60.6, "PW6B95-D3(BJ)": -55.6, "PBE0-D3(BJ)": -51.6, "r²SCAN-D4": -40.0, "CCSD(T)": -60.6, "range": "20.6 kJ/mol, 38% of their mean size", "signs": "agree"}, "of_which_zero_point_kJ_mol": -0.2, "reaction_entropy_at_298_K_J_mol_K": 14.8, "ωB97M-V_reaction_free_energy_at_1_bar_kJ_mol": {"100 °C": -66.2, "200 °C": -67.9, "300 °C": -69.5, "400 °C": -71.2}, "paths": [{"whole_spin": "singlet", "tries": 224, "path": "The lowest found. A lower one may exist.", "stages": [{"saddle_between": "the reactants' complex and the products' complex, by descents on the potential, whose saddle is like this one", "imaginary_mode_cm-1": "136i", "enthalpy_over_the_free_reactants_at_298_K_kJ_mol": {"ωB97M-V": 19.8, "PW6B95-D3(BJ)": 3.4, "PBE0-D3(BJ)": 14.8, "r²SCAN-D4": 10.0, "CCSD(T)": 12.6, "range": "16.4 kJ/mol, 135% of their mean size", "signs": "agree"}, "of_which_zero_point_kJ_mol": 14.3, "entropy_at_298_K_J_mol_K": -203.1, "parting": ["Mo–F 2.09 Å, order 0.41", "Si–H 1.56 Å, order 0.60"], "forming": ["Mo–H 1.94 Å, order 0.39", "Si–F 2.02 Å, order 0.42"], "other_bonds_between_the_two": ["Mo–Si 2.78 Å, order 0.25", "Mo–N 2.28 Å, order 0.51"], "charge_on_the_first_reactants_atoms_e": -0.28, "structure_Å": "Mo 0.00 0.00 0.00; F -0.87 1.52 1.15; F -0.29 -0.10 -1.83; F 1.04 1.43 -0.62; F -1.78 -0.62 -0.09; O 1.02 -1.29 0.10; N 1.41 0.13 3.77; H 2.08 0.75 4.22; H 1.86 -0.75 3.57; Si 0.30 0.81 2.64; H 1.19 0.72 1.36; N -0.17 2.21 3.43; H 0.09 2.41 4.38; H -0.75 2.91 2.99; N -0.60 -0.62 2.11; H -1.62 -0.59 2.07; H -0.28 -1.52 2.42"}], "lowest_complexes_found": [{"what": "the products' complex", "enthalpy_over_the_free_reactants_at_298_K_kJ_mol": {"ωB97M-V": -131.2, "PW6B95-D3(BJ)": -124.6, "PBE0-D3(BJ)": -119.6, "r²SCAN-D4": -109.7, "range": "21.5 kJ/mol, 18% of their mean size", "signs": "agree"}, "entropy_at_298_K_J_mol_K": -163.9, "parting": ["Mo–F 3.86 Å, order 0.00", "Si–H 2.85 Å, order 0.00"], "forming": ["Mo–H 1.69 Å, order 0.92", "Si–F 1.60 Å, order 1.13"], "other_bonds_between_the_two": ["Mo–N 2.44 Å, order 0.34"], "charge_on_the_first_reactants_atoms_e": -0.26}, {"what": "the reactants' complex", "enthalpy_over_the_free_reactants_at_298_K_kJ_mol": {"ωB97M-V": -92.0, "PW6B95-D3(BJ)": -90.5, "PBE0-D3(BJ)": -88.4, "r²SCAN-D4": -90.1, "range": "3.6 kJ/mol, 4% of their mean size", "signs": "agree"}, "entropy_at_298_K_J_mol_K": -167.1, "parting": ["Mo–F 1.85 Å, order 0.88", "Si–H 1.48 Å, order 0.97"], "forming": ["Mo–H 3.79 Å, order 0.00", "Si–F 3.00 Å, order 0.02"], "other_bonds_between_the_two": ["Mo–N 2.40 Å, order 0.41"], "charge_on_the_first_reactants_atoms_e": -0.16}]}], "rates": {"°C": [100, 200, 300, 400], "log10_rate_constant_cm3_per_molecule_and_s": {"ωB97M-V": [-19.8, -19.1, -18.6, -18.3], "PW6B95-D3(BJ)": [-17.5, -17.3, -17.1, -17.0], "PBE0-D3(BJ)": [-19.1, -18.6, -18.2, -17.9], "r²SCAN-D4": [-18.5, -18.0, -17.7, -17.5], "CCSD(T)": [-18.8, -18.3, -18.0, -17.7], "range": [2.3, 1.8, 1.5, 1.3]}, "ωB97M-V_log10_chance_per_collision": [-10.3, -9.6, -9.2, -8.9], "ωB97M-V_limited_at_300_°C_by": "a saddle", "ωB97M-V_tunnelling_factor_at_the_highest_saddle": [1.0, 1.0, 1.0, 1.0]}, "doubts": ["Some of these results are doubtful; see the notes after them."], "notes_on_the_results": {"doubts": ["The highest saddle is also held by another of the model's groups (Mo–N 2.28 Å, order 0.51). Unless that is a neighbouring group of the site itself, a surface may not offer it, so the saddle may lie too low."]}, "run_times": ["search over shapes, conformers and spins, with the learned potential OrbMol-v2, 4 runs (6 to 11 atoms): 17 to 51 s each on 4 vCPUs (AMD EPYC).", "ωB97X-D3(BJ) relaxations and vibrations, and single points in four functionals, in PySCF, 4 runs (6 to 11 atoms): 120 to 194 s each on 8 vCPUs (AMD EPYC).", "search for a reaction's path, with the learned potential OrbMol-v2, 2 runs (17 atoms): 384 to 892 s each on 16 vCPUs (AMD EPYC, Intel Xeon).", "ωB97X-D3(BJ) saddle search and vibrations, and single points in four functionals, in PySCF (17 atoms): 1,706 s on 16 vCPUs (AMD EPYC).", "ωB97X-D3(BJ) relaxation of a complex, its vibrations, and single points in four functionals, in PySCF, 2 runs (17 atoms): 1,236 to 1,392 s each on 16 vCPUs (AMD EPYC).", "CCSD(T) in a triple-zeta basis, and MP2 in that and a quadruple-zeta one, in PySCF (17 atoms): 6,100 s on 32 vCPUs (AMD EPYC).", "CCSD(T) in a triple-zeta basis, and MP2 in that and a quadruple-zeta one, in PySCF, 4 runs (6 to 11 atoms): 273 to 485 s each on 8 vCPUs (AMD EPYC, Intel Xeon)."]}